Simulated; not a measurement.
{"formula": "Y3Mg4Cu4", "space_group": "Immm", "property": "Bader charges", "method": {"name": "r²SCAN, with Bader's analysis of the density", "program": "our DFT code", "known_error": "In our tests on over 100 crystals, our DFT code's and VASP's mean charges of an element differed by 0.01 e in the median, and by about 0.3 e at most, in perchlorates, where our DFT code's match a calculation with all the electrons."}, "notes": ["Sites are numbered by element in the order of the structure's list, and are given only where an element's atoms differ by 0.05 e or more.", "A Bader charge is not an oxidation state: in a salt it's usually smaller, and in an alloy it also counts how the atoms share the space.", "Our own script averages the atoms' charges, and gives any maximum of the density on a bond between two like atoms of a non-metal or metalloid to those atoms.", "Electrons between the atoms, as in an electride, count as an atom's unless the density has a maximum there."], "values": {"mean_charges_e": {"Y": 1.52, "Mg": 1.32, "Cu": -2.46}, "charges_of_unlike_sites_e": {"Cu1": -2.11, "Cu2": -2.81}, "mean_basin_volumes_Å3": {"Y": 18.1, "Mg": 8.5, "Cu": 34.8}}, "structure": {"cell": {"a": 3.771, "b": 8.02, "c": 15.034}, "sites": [["Y", "2a", 0, 0, 0], ["Y", "4j", 0.5, 0, 0.3889], ["Mg", "8l", 0, 0.3125, 0.3276], ["Cu", "4h", 0, 0.1944, 0.5], ["Cu", "4i", 0, 0, 0.2428]], "relaxed_in": "r²SCAN", "starting_structure": "a guess, made by putting other elements into a known structure and scaling its cell"}, "ground_state": {"method": "r²SCAN", "program": "our DFT code", "energy_above_hull_meV_per_atom": 57, "magnetic_order": "none"}, "run_times": {"this_property": ["Our DFT code, r²SCAN single point with Bader charges (11 atoms, 400 k-points): 43 s on 4 vCPUs (AMD EPYC)."]}}